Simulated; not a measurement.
{"formula": "Sr2Sn3O8", "space_group": "C2/m", "property": "dielectric response", "method": {"name": "r²SCAN perturbation theory, at 0 K", "program": "dft", "known_error": "In our tests against measurements, in r²SCAN, electronic permittivities of main-group and closed-shell compounds were typically 4% too high (65 crystals), and static ones under 20 were 4% off (85, mostly measured at room temperature)."}, "notes": ["The indices and the reflectance, at normal incidence, hold well below the gap and above the vibrations, and the polarisability is by Clausius and Mossotti's relation. A single permittivity is a mean over directions, and the single index and the reflectance follow from the mean electronic permittivity. The principal indices are listed lowest first, and the birefringence is their spread.", "Tensors have x along a and y in the plane of a and b, and a Born tensor is that of the atom at its site's listed position, with a row for each direction of the field. An element's sites are numbered in the structure's order.", "The listed frequencies are harmonic, at Γ and transverse, with each degenerate set given once. Stability away from Γ wasn't calculated.", "The values leave out spin–orbit coupling.", "The remaining notes are on the crystal's structure and ground state.", "The gap in r²SCAN is typically 20 to 30% too narrow, by our tests."], "structure": {"cell": {"a": 11.925, "b": 6.432, "c": 5.405, "beta": 110.43}, "sites": [["Sr", "4i", 0.2804, 0, 0.8384], ["Sn", "2a", 0, 0, 0], ["Sn", "4h", 0, 0.2609, 0.5], ["O", "4i", 0.0965, 0, 0.4083], ["O", "4i", 0.3932, 0, 0.5375], ["O", "8j", 0.1012, 0.2183, 0.8915]], "relaxed_in": "r²SCAN", "starting_structure": "a guess, made by putting other elements into a structure that a learned potential had relaxed, and scaling its cell"}, "values": {"static_permittivity": 8.83, "electronic_permittivity": 3.41, "ionic_permittivity": 5.42, "refractive_index": 1.85, "principal_refractive_indices": [1.772, 1.875, 1.893], "birefringence": 0.121, "reflectance_below_the_gap": 0.089, "electronic_polarisability_Å3_per_formula_unit": 20.7, "static_permittivity_tensor": [[8.17, 0, -0.36], [0, 9.42, 0], [-0.36, 0, 8.9]], "electronic_permittivity_tensor": [[3.17, 0, -0.1], [0, 3.58, 0], [-0.1, 0, 3.49]], "born_charges_e": [{"site": "Sr", "mean": 2.51, "tensor": [[2.95, 0, 0.25], [0, 2.21, 0], [0.3, 0, 2.36]]}, {"site": "Sn1", "mean": 3.74, "tensor": [[3.24, 0, -1.02], [0, 3.66, 0], [-1.14, 0, 4.32]]}, {"site": "Sn2", "mean": 3.65, "tensor": [[2.53, 0, -0.15], [0, 4.61, 0], [-0.13, 0, 3.79]]}, {"site": "O1", "mean": -2.08, "tensor": [[-1.63, 0, 0.01], [0, -2.2, 0], [0.11, 0, -2.4]]}, {"site": "O2", "mean": -1.96, "tensor": [[-1.96, 0, 0.38], [0, -2.45, 0], [0.3, 0, -1.49]]}, {"site": "O3", "mean": -1.99, "tensor": [[-1.76, -0.29, 0.01], [-0.33, -2.0, 0.1], [-0.01, 0.02, -2.21]]}], "infrared_active_frequencies_cm-1": [123, 137, 144, 175, 190, 266, 290, 299, 342, 365, 368, 457, 483, 517, 526, 544, 571, 601], "permittivity_that_each_adds": [0.04, 0.11, 0.18, 1.02, 0.23, 0.2, 0.31, 0.33, 0.26, 0.44, 1.06, 0.23, 0.54, 0.25, 0.08, 0.11, 0.01, 0.03], "other_optical_frequencies_cm-1": [112, 141, 145, 155, 191, 225, 247, 281, 329, 357, 415, 444, 477, 494, 543, 546, 614, 619], "highest_polar_longitudinal_frequency_cm-1": 643}, "ground_state": {"method": "r²SCAN", "program": "dft", "energy_above_hull_meV_per_atom": 20, "magnetic_order": "none"}, "notes_on_the_results": {"notes": ["Of the 5.42 that the ions add to the mean permittivity, 1.06 comes from the vibration at 368 cm⁻¹ (kinetic energy 84% O and 16% Sn), 1.02 from that at 175 cm⁻¹ (64% Sr, 19% O and 17% Sn) and 0.54 from that at 483 cm⁻¹ (82% O and 18% Sn). The lowest vibration that adds 0.1 or more is at 137 cm⁻¹ (82% Sn and 15% O), and adds 0.11. The polar vibrations' mean frequency, weighted by what each adds and taken over inverse squares, is 255 cm⁻¹.", "The lowest optical vibration's kinetic energy is 59% Sn and 33% Sr, and the highest one's 99% O.", "The structure's symmetry forbids piezoelectricity."]}, "run_times": {"this_property": ["r²SCAN DFPT Γ-point phonons, permittivity and Born charges with their ground state (13 atoms, 48 k-points, further k-points of its own for the field's response): 25 s on 16 vCPUs (AMD EPYC)."]}}